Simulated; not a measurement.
{"formula": "La8SnAs5", "space_group": "I-4", "property": "plasma frequency and Fermi velocity", "method": {"name": "r²SCAN+rVV10", "program": "The DFT code and BoltzTraP2 26.3.1", "known_error": "In our tests on 28 metals, its plasma frequencies missed the measured ones by 13% in the median and were mostly too high, most of all in the magnets Fe and FeSn, at 1.7 and 2.6 times the measured."}, "notes": ["BoltzTraP2 interpolated the bands from 192 irreducible k-points. The sums over the Fermi surface are at 300 K, without spin–orbit coupling. The plasma frequency is Drude's, unscreened. All electrons are taken to have one mean free path λ, which isn't calculated. Correlations that make electrons heavier are left out."], "values": {"plasma_frequency_eV": 1.75, "rms_fermi_velocity_1e5_m_per_s": 2.04, "resistivity_times_mean_free_path_1e-16_ohm_m2": 34.7, "lowest_plasma_frequency_eV": 1.59, "highest_plasma_frequency_eV": 1.83, "resistivity_times_mean_free_path_along_best_axis_1e-16_ohm_m2": 31.6, "resistivity_times_mean_free_path_along_worst_axis_1e-16_ohm_m2": 43.4}, "structure": {"cell": {"a": 9.312, "c": 9.231}, "sites": [["La", "8g", 0.0587, 0.3353, 0.9359], ["La", "8g", 0.0708, 0.1865, 0.3085], ["Sn", "2a", 0, 0, 0], ["As", "2c", 0, 0.5, 0.25], ["As", "8g", 0.1307, 0.2415, 0.6263]], "relaxed_in": "r²SCAN+rVV10", "starting_structure": "a guess, made by putting other elements into a known structure and scaling its cell"}, "ground_state": {"method": "r²SCAN+rVV10", "program": "dft", "energy_above_hull_meV_per_atom": 36, "magnetic_order": "none"}, "notes_on_the_results": {"notes": ["The plasma frequency is 1.83 eV in the ab plane and 1.59 along c, with a root mean square of 1.75. On their own k-mesh, these sums have 0.81 states per eV and atom at the Fermi level.", "The resistivity times λ is 31.6 × 10⁻¹⁶ Ω m² in the ab plane and 43.4 along c, with a harmonic mean of 34.7."]}, "run_times": {"this_property": ["r²SCAN+rVV10 single point with band energies, 5 runs (14 atoms, 108 k-points): from 18 s (bands at 32 k-points) to 2.1 min (bands at 320 k-points) on 16 vCPUs, summing to 5.6 min.", "BoltzTraP2, band interpolation and Boltzmann transport, 3 runs (14 atoms, 6 bands): from 3 s (32 irreducible k-points) to 3 s (192 irreducible k-points) on 4 vCPUs (Intel Xeon), summing to 9 s.", "Together these used 90 vCPU-minutes."]}}